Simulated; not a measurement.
{"series": "Ordered monolayers: R–SH → RS* + ½ H₂; bare Ni(111); 3.21 molecules per nm²", "what_changes": "the tail", "about": "These values are gathered from the members' own records, and the series may have further members that aren't given here. A pair of members is compared in the methods that have both. The methods disagree on it if two put it in opposite orders, each by more than any stated margin, and it's otherwise too close to tell if one is within that margin. Signs are counted likewise. A percentage is null where the mean size is within the margin. Agreement between methods doesn't show that they're right.", "quantities": [{"quantity": "the energy of the equation, per molecule, in eV", "methods_and_checks": ["Plane-wave PAW DFT in VASP 6.6.1, at 0 K with no vibrations. rev-vdW-DF2 relaxed the structures, and r²SCAN+rVV10, optB88-vdW and BEEF-vdW are single points on those. These calculations missed our marks against measured monolayers, as their changes of work function are off by 69 to 87%, mostly too negative, and their energies are unchecked. A second, harder search of 55 random layers found a packing over 0.1 eV lower for 3 of them, by up to 0.3 eV (16%). It moved their changes of work function, which depend strongly on the packing, by about 0.14 eV (12%) on average, and by up to 1.6 eV."], "members": [{"member": "R = 1H,1H,2H,2H-perfluorohexyl", "rev-vdW-DF2": -2.19, "r²SCAN+rVV10": -2.4, "optB88-vdW": -2.43, "BEEF-vdW": -1.79}, {"member": "R = pentafluorophenyl", "rev-vdW-DF2": -1.95, "r²SCAN+rVV10": -2.24, "optB88-vdW": -2.07, "BEEF-vdW": -1.42}, {"member": "R = phenyl", "note": "A ring has leant over, and binds the metal through its own carbons, so its values are unlike an upright layer's, which in BEEF-vdW is often the lower.", "rev-vdW-DF2": -2.35, "r²SCAN+rVV10": -2.57, "optB88-vdW": -2.22, "BEEF-vdW": -1.41}, {"member": "R = 1H,1H,2H,2H-perfluorodecyl", "rev-vdW-DF2": -2.42, "r²SCAN+rVV10": -2.77, "optB88-vdW": -2.91, "BEEF-vdW": -2.12}, {"member": "R = 12,12,12-trifluorododecyl", "rev-vdW-DF2": -2.7, "r²SCAN+rVV10": -2.87, "optB88-vdW": -3.05, "BEEF-vdW": -2.02}, {"member": "R = biphenyl-4-yl", "rev-vdW-DF2": -2.41, "r²SCAN+rVV10": -2.53, "optB88-vdW": -2.59, "BEEF-vdW": -1.71}], "agreement": {"margin": 0.1, "all methods": {"on_each_member's_sign": {"agree": 6, "disagree": 0}, "on_each_pair's_order": {"agree": 8, "disagree": 1, "too_close_to_tell": 6}}, "r²SCAN+rVV10 against rev-vdW-DF2": {"on_each_member's_sign": {"agree": 6, "disagree": 0}, "on_each_pair's_order": {"agree": 11, "disagree": 0, "too_close_to_tell": 4}, "mean_difference": -0.227, "mean_absolute_difference_as_percent_of_the_mean_size": 9.7, "mean_absolute_difference_in_changes_between_members_as_percent_of_their_mean_size": 33.8}, "optB88-vdW against rev-vdW-DF2": {"on_each_member's_sign": {"agree": 6, "disagree": 0}, "on_each_pair's_order": {"agree": 11, "disagree": 1, "too_close_to_tell": 3}, "mean_difference": -0.208, "mean_absolute_difference_as_percent_of_the_mean_size": 10.8, "mean_absolute_difference_in_changes_between_members_as_percent_of_their_mean_size": 85.6}, "BEEF-vdW against rev-vdW-DF2": {"on_each_member's_sign": {"agree": 6, "disagree": 0}, "on_each_pair's_order": {"agree": 8, "disagree": 1, "too_close_to_tell": 6}, "mean_difference": 0.592, "mean_absolute_difference_as_percent_of_the_mean_size": 25.3, "mean_absolute_difference_in_changes_between_members_as_percent_of_their_mean_size": 94.4}}}, {"quantity": "the change of work function, in eV", "methods_and_checks": ["Plane-wave PAW DFT in VASP 6.6.1, at 0 K with no vibrations. rev-vdW-DF2 relaxed the structures, and r²SCAN+rVV10, optB88-vdW and BEEF-vdW are single points on those. These calculations missed our marks against measured monolayers, as their changes of work function are off by 69 to 87%, mostly too negative, and their energies are unchecked. A second, harder search of 55 random layers found a packing over 0.1 eV lower for 3 of them, by up to 0.3 eV (16%). It moved their changes of work function, which depend strongly on the packing, by about 0.14 eV (12%) on average, and by up to 1.6 eV."], "members": [{"member": "R = 1H,1H,2H,2H-perfluorohexyl", "rev-vdW-DF2": -0.09, "r²SCAN+rVV10": 0.0, "optB88-vdW": -0.05, "BEEF-vdW": 0.08}, {"member": "R = pentafluorophenyl", "rev-vdW-DF2": -0.16, "r²SCAN+rVV10": -0.06, "optB88-vdW": -0.1, "BEEF-vdW": 0.04}, {"member": "R = phenyl", "note": "A ring has leant over, and binds the metal through its own carbons, so its values are unlike an upright layer's, which in BEEF-vdW is often the lower.", "rev-vdW-DF2": -1.81, "r²SCAN+rVV10": -1.64, "optB88-vdW": -1.75, "BEEF-vdW": -1.6}, {"member": "R = 1H,1H,2H,2H-perfluorodecyl", "rev-vdW-DF2": -0.05, "r²SCAN+rVV10": 0.06, "optB88-vdW": -0.01, "BEEF-vdW": 0.12}, {"member": "R = 12,12,12-trifluorododecyl", "rev-vdW-DF2": -1.02, "r²SCAN+rVV10": -0.94, "optB88-vdW": -0.97, "BEEF-vdW": -0.86}, {"member": "R = biphenyl-4-yl", "rev-vdW-DF2": -1.41, "r²SCAN+rVV10": -1.28, "optB88-vdW": -1.39, "BEEF-vdW": -1.23}], "agreement": {"margin": 0.3, "all methods": {"on_each_member's_sign": {"agree": 3, "disagree": 0, "too_close_to_tell": 3}, "on_each_pair's_order": {"agree": 12, "disagree": 0, "too_close_to_tell": 3}}, "r²SCAN+rVV10 against rev-vdW-DF2": {"on_each_member's_sign": {"agree": 3, "disagree": 0, "too_close_to_tell": 3}, "on_each_pair's_order": {"agree": 12, "disagree": 0, "too_close_to_tell": 3}, "mean_difference": 0.113, "mean_absolute_difference_as_percent_of_the_mean_size": 15.0, "mean_absolute_difference_in_changes_between_members_as_percent_of_their_mean_size": 4.3}, "optB88-vdW against rev-vdW-DF2": {"on_each_member's_sign": {"agree": 3, "disagree": 0, "too_close_to_tell": 3}, "on_each_pair's_order": {"agree": 12, "disagree": 0, "too_close_to_tell": 3}, "mean_difference": 0.045, "mean_absolute_difference_as_percent_of_the_mean_size": 5.9, "mean_absolute_difference_in_changes_between_members_as_percent_of_their_mean_size": 2.0}, "BEEF-vdW against rev-vdW-DF2": {"on_each_member's_sign": {"agree": 3, "disagree": 0, "too_close_to_tell": 3}, "on_each_pair's_order": {"agree": 12, "disagree": 0, "too_close_to_tell": 3}, "mean_difference": 0.182, "mean_absolute_difference_as_percent_of_the_mean_size": 24.0, "mean_absolute_difference_in_changes_between_members_as_percent_of_their_mean_size": 2.6}}}]}